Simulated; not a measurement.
{"formula": "Ca3GaP3", "space_group": "Cmce", "property": "lattice thermal conductivity", "of": {"temperature_K": 300}, "method": {"name": "the phonons' Boltzmann equation with three-phonon, four-phonon and isotope scattering, and wave-like tunnelling between branches, on forces from r²SCAN", "program": "The DFT code, phono3py 4.13 and FourPhonon 1.3, with our own scripts for the force constants", "known_error": "In our test of r²SCAN near 300 K on 44 crystals that are bonded in three dimensions, it lay typically 13% above single crystals' measured values and 50% above polycrystals', and one in ten was off by a factor of 2."}, "notes": ["The crystal is taken as perfectly ordered, and any mixing of its elements on one kind of site, as in a solid solution, would usually lower the conductivity, and greatly if their masses differ widely.", "The conductivity is a mean over directions, for the perfect lattice as it is at 0 K, whether or not that survives to this temperature.", "The force constants were fitted to the forces in 50 randomly displaced supercells, with Born charges found by perturbation theory with r²SCAN.", "The strongest bonds set the cubic forces' share, which says little of a loosely held atom.", "The carriers' medians are weighted by the heat that each mode carries, and that of the free path needn't be the product of the other two. These medians follow whichever modes still carry the heat, so more scattering can raise them.", "Branches are counted from the lowest at each wavevector.", "The phonons' mesh has 210 wavevectors, and a listed mode's share of the heat is that of all its equivalent wavevectors together. The modes nearest Γ also stand for the longer waves that the mesh misses, so their shares, and those of the lowest frequencies, depend on the mesh.", "Tunnelling between branches is in the conductivity, and is left out of the shares of the heat and of the medians.", "An element's sites are numbered in the order in which the structure lists them.", "Wavevectors q are in the reciprocal axes of the conventional cell."], "caution": "The crystal's structure or ground state is in some doubt; see the notes after the results.", "values": {"conductivity_W_per_m_K": 2.8, "conductivity_by_axis_W_per_m_K": {"a": 2.6, "b": 2.7, "c": 3.2}, "isotopically_pure_conductivity_W_per_m_K": 2.8, "conductivity_in_100_nm_grains_W_per_m_K": 1.8, "conductivity_by_axis_within_one_100_nm_grain_W_per_m_K": {"a": 1.7, "b": 1.9, "c": 1.9}, "frequency_below_which_heat_is_carried_in_100_nm_grains_cm-1": {"50%": 56, "90%": 174}, "percent_of_heat_by_the_lowest_three_branches_in_100_nm_grains": 60, "lattice_thermal_diffusivity_mm2_per_s": 1.7, "isochoric_heat_capacity_MJ_per_m3_K": 1.64, "heat_carriers": {"median_free_path_nm": 52, "median_speed_km_per_s": 3.1, "median_lifetime_ps": 12, "percent_of_heat_capacity_that_carries_half_the_heat": 0.34}, "frequency_below_which_heat_is_carried_cm-1": {"50%": 45, "90%": 137}, "percent_of_heat_by_frequency_cm-1": {"0 to 20": 5, "20 to 40": 38, "40 to 60": 28, "60 to 80": 11, "80 to 100": 4, "100 to 120": 2, "120 to 140": 2, "140 to 160": 2, "160 to 180": 2, "180 to 200": 2, "over 200": 4}, "percent_of_heat_by_branch": {"1": 20, "2": 35, "3": 19, "4": 3, "5": 4, "6": 1, "7 to 84": 17}, "modes_that_carry_the_most_heat": [{"branch": 2, "at": "q = (0, 0, 1/5)", "equivalent_wavevectors": 2, "frequency_cm-1": 20, "speed_km_per_s": 3.5, "lifetime_ps": 130, "percent_of_heat": 5.9}, {"branch": 1, "at": "q = (0, 0, 1/5)", "equivalent_wavevectors": 2, "frequency_cm-1": 19, "speed_km_per_s": 3.3, "lifetime_ps": 120, "percent_of_heat": 4.7}, {"branch": 2, "at": "q = (1/3, 0, 0)", "equivalent_wavevectors": 2, "frequency_cm-1": 20, "speed_km_per_s": 3.2, "lifetime_ps": 90, "percent_of_heat": 4.0}, {"branch": 2, "at": "q = (0, 1/7, 0)", "equivalent_wavevectors": 2, "frequency_cm-1": 27, "speed_km_per_s": 3.4, "lifetime_ps": 62, "percent_of_heat": 4.0}, {"branch": 3, "at": "q = (1/3, 0, 1/5)", "equivalent_wavevectors": 4, "frequency_cm-1": 48, "speed_km_per_s": 5.5, "lifetime_ps": 18, "percent_of_heat": 3.8}, {"branch": 2, "at": "q = (1/3, 1/7, 0)", "equivalent_wavevectors": 4, "frequency_cm-1": 34, "speed_km_per_s": 3.4, "lifetime_ps": 36, "percent_of_heat": 3.4}, {"branch": 3, "at": "q = (0, 1/7, 1/5)", "equivalent_wavevectors": 4, "frequency_cm-1": 56, "speed_km_per_s": 5.5, "lifetime_ps": 12, "percent_of_heat": 3.2}, {"branch": 2, "at": "q = (1/3, 0, 1/5)", "equivalent_wavevectors": 4, "frequency_cm-1": 29, "speed_km_per_s": 3.4, "lifetime_ps": 36, "percent_of_heat": 2.9}], "heat_capacity_weighted_anharmonic_linewidth_percent_of_frequency": 2.1, "cubic_forces_at_classical_thermal_displacements_percent_of_harmonic": 19, "four_phonon_percent_of_heat_carrying_phonons_scattering": 7, "tunnelling_percent_of_conductivity": 13}, "structure": {"cell": {"a": 18.011, "b": 6.143, "c": 11.799}, "sites": [["Ca", "8f", 0, 0.1787, 0.1479], ["Ca", "16g", 0.178, 0.189, 0.8689], ["Ga", "8d", 0.412, 0, 0], ["P", "8f", 0, 0.2123, 0.3931], ["P", "16g", 0.1608, 0.2172, 0.6227]], "relaxed_in": "r²SCAN", "starting_structure": "a guess, made by putting other elements into another crystal's structure, and relaxing or resizing it with learned potentials"}, "ground_state": {"method": "r²SCAN", "program": "dft", "energy_above_hull_meV_per_atom": 16, "magnetic_order": "none"}, "notes_on_the_results": {"notes": ["The conductivity would be 6% higher without four-phonon scattering, and unchanged in the relaxation-time approximation.", "Our own correction for the longest sound waves, which phono3py's mesh samples poorly, gives 17% of the conductivity.", "The grains' walls are taken to scatter every phonon. The conductivity in grains includes 0.36 W/(m K) of tunnelling, which was calculated again with the walls' scattering added to the modes' widths. The values by axis within one grain include tunnelling.", "Tunnelling isn't calculated again for the mean values without four-phonon scattering and with one isotope of each element, but is held at 0.36 W/(m K).", "By the fitted force constants, the lowest optical mode at Γ is 69 cm⁻¹, moving the atoms mostly along a, with 37% of its kinetic energy on Ca (22% on Ca2 and 15% on Ca1), 32% on P (21% on P2 and 11% on P1) and 31% on Ga; and the lowest mode of the waves that double the cell, at q = (0, 0, 1/2), is 45 cm⁻¹, moving the atoms mostly along a, with 42% of its kinetic energy on Ca (28% on Ca2 and 14% on Ca1), 31% on P (21% on P2 and 10% on P1) and 26% on Ga. A mode can be low because its atoms are heavy, so these shares needn't show which atom is held most loosely.", "A separate calculation of its harmonic spectrum, by frozen waves, found no imaginary mode at its own wavevectors.", "The remaining notes are on the crystal's structure and ground state.", "The crystal lies 16 meV per atom above another structure of this formula, one built by analogy with a form of Ca₃InP₃, in space group Pnma.", "At its size, the gap in r²SCAN is typically 20 to 40% too narrow, by our tests, and can be under half the real one."]}, "run_times": {"this_property": ["Drawing of randomly displaced supercells: 2 s on 4 vCPUs (Intel Xeon).", "r²SCAN single point, 54 runs: from 9 s (112 atoms, 2 k-points) to 77 s (140 atoms, 4 k-points) on 16 vCPUs, summing to 23 min.", "r²SCAN DFPT permittivity and Born charges with their ground state (28 atoms, 45 k-points, further k-points of its own for the field's response): 72 s on 16 vCPUs (AMD EPYC).", "phono3py and FourPhonon, phonon Boltzmann transport with three-phonon scattering and randomly sampled four-phonon processes, after a fit of force constants to given forces (28 atoms, 210 three-phonon q-points): 3.7 min on 16 vCPUs (Intel Xeon).", "Together these used 7.5 vCPU-hours."]}}